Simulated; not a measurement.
{"property": "how strain changes a point defect's energies", "host": "β-Si3N4", "formula": "Si3N4", "defect": "Zn on a site of Si", "symbol": "Zn_Si", "method": "Plane-wave PAW DFT, in a supercell of 168 sites with one k-point away from Γ, Gaussian smearing of 0.01 eV and no symmetry, at 0 K and without vibrations, dispersion or spin–orbit coupling. Each charge starts from its own lowest site, structure and spin, which a search of many sites, rebonded shapes and random moves had found in r²SCAN and HSE06, without strain. HSE06 relaxed the atoms to 0.005 eV/Å without strain, and to 0.01 at each strain of the series. DD-r²SCAN and r²SCAN each moved the atoms again, without strain. Each method has its own lattice and elastic constants, and its cutoff's middle is 510 eV in HSE06, 570 eV in DD-r²SCAN and 570 eV in r²SCAN. DD-r²SCAN is a dielectric-dependent global hybrid on r²SCAN, whose 24.8% of exact exchange is the inverse of r²SCAN's optical permittivity. Each relaxed cell was searched for lower electronic states, with an open shell's net spin held. A strained one starts from the unstrained structure and magnetic order, so another form may come lower under strain. Dipoles come from the stress less the perfect supercell's, averaged over the defect's own symmetry. Charged formation energies have Kumagai and Oba's correction, with r²SCAN's static permittivity and its slope in the strain. Their dipoles take the band edge's own slope, in place of the program's estimated offset.", "known_error": "Against measurements, and as a share of their mean size, HSE06 missed the volumes of 12 dopants in Si, Ge, GaAs and diamond by 20% on average, the pressure shifts of 16 levels in Si, Ge, GaAs and InP by 19%, and the traceless dipoles of 6 defects in Si and diamond by 26%, with every clear sign right. Most of those levels' shifts are largely the band's own. No other host was checked, and so no oxide or nitride.", "definitions": "Strain and stress are positive in tension. The conventional cell's a lies along x and its b in the plane of x and y, and tensors are listed as xx, yy, zz, yz, xz and xy. The elastic dipole is minus the formation energy's slope in the strain, with the atoms' chemical potentials fixed. The relaxation volume is that energy's slope in the pressure, where 1 Å³ is 6.24 meV/GPa. It's the crystal's change of volume at a fixed number of sites. An atom's listed neighbours are only its nearest, and may leave out bonds that are over about a tenth longer. A charged defect's values depend on where its electrons go, and have the Fermi level tied to the valence band's top unless they name the conduction band. Where a strain splits either edge, dipoles and slopes take its mean, while the series takes the highest valence state and the lowest conduction one. Under biaxial strain the crystal is a film on the named plane with a free face, and under uniaxial stress a bar along the named direction with free sides, both by linear elasticity. Slopes are for the printed orientation under each equivalent plane or direction. The series takes at each sign the one that lowers the energy most, as if the defect could turn. Each charge is oriented and turned by itself, so the difference of two charges' printed slopes needn't be a level's. The values hold only for the printed form and its copies under the host's symmetry. Any form on an unlike site or along an unlike bond wasn't strained, though it can lie close in energy and have slopes of the other sign.", "notes": ["By the search it can also take the charge +1, at which it wasn't strained.", "All the methods share a supercell and k-point that needn't have the host's symmetry. Where an unpaired electron has nearly equal orbitals to choose from, that can pick one or turn the dipole."], "host_crystal": {"space_group": "P6_3/m", "a_b_c_Å": {"HSE06": [7.598, 7.598, 2.903], "DD-r²SCAN": [7.566, 7.566, 2.892], "r²SCAN": [7.605, 7.605, 2.906]}, "volume_per_atom_Å3": {"HSE06": 10.36, "DD-r²SCAN": 10.24, "r²SCAN": 10.4}, "bulk_modulus_GPa": {"HSE06": 257, "DD-r²SCAN": 269, "r²SCAN": 254}, "elastic_constants_in_HSE06_GPa": {"C11": 439, "C12": 199, "C13": 116, "C33": 571, "C44": 109, "C66": 120}, "band_gap_eV": {"HSE06": 5.78, "DD-r²SCAN": 7.01, "r²SCAN": 4.99}, "gap_under_pressure_meV_per_GPa": {"HSE06": 13.8, "DD-r²SCAN": 14.1, "r²SCAN": 14.4}, "dipole_to_add_per_unit_charge_for_the_conduction_band_in_HSE06_eV": [-4.3, -4.3, 21.1, 0.0, 0.0, 0.0]}, "states": [{"charge": 0, "net_spin_μB": 2, "structure_in_HSE06": {"point_group_within_0.04_Å": "m", "in_words": "One Zn has 4 N at 1.89 to 1.98 Å, and lies on a site of Si, which in the perfect crystal has 4 neighbours at a mean 1.73 Å. The largest moments, in μB, are 0.63 on N and 0.60 on N.", "nearest_atoms_Å": ["Zn 0.00 0.00 0.00", "N -0.88 0.41 -1.62", "N -0.88 0.41 1.62", "N 1.82 0.68 0.00", "N 0.30 -1.96 0.00"]}, "Bader_charges_and_volumes_in_HSE06": "Zn +1.21 e and 9.7 Å³; the perfect host's N -2.39 e and 15.7 Å³; the perfect host's Si +3.19 e and 3.2 Å³", "elastic_dipole_eV": {"HSE06": [19.7, 10.6, 13.9, 0.0, 0.0, -1.9], "DD-r²SCAN": [20.7, 10.7, 14.8, 0.0, 0.0, -2.3], "r²SCAN": [17.2, 10.9, 11.6, 0.0, 0.0, -1.3]}, "relaxation_volume_Å3": {"HSE06": 9.2, "DD-r²SCAN": 9.2, "r²SCAN": 8.4}, "slopes_of_the_formation_energy": {"meV_per_%_of_biaxial_strain": {"(0 0 1)": {"HSE06": -246, "DD-r²SCAN": -254, "r²SCAN": -236}}, "meV_per_%_of_strain_under_uniaxial_stress": {"[1 0 0]": {"HSE06": -136, "DD-r²SCAN": -144, "r²SCAN": -113}, "[1 1 0]": {"HSE06": -15, "DD-r²SCAN": -10, "r²SCAN": -30}, "[0 1 0]": {"HSE06": -62, "DD-r²SCAN": -66, "r²SCAN": -62}}}}, {"charge": -1, "net_spin_μB": 1, "structure_in_HSE06": {"point_group_within_0.04_Å": "m", "in_words": "One Zn has 4 N at 1.90 to 1.99 Å, and lies on a site of Si, which in the perfect crystal has 4 neighbours at a mean 1.73 Å. The largest moments, in μB, are 0.64 on N.", "nearest_atoms_Å": ["Zn 0.00 0.00 0.00", "N -0.82 0.53 -1.63", "N -0.82 0.54 1.63", "N 0.34 -1.89 0.00", "N 1.85 0.72 0.00"]}, "Bader_charges_and_volumes_in_HSE06": "Zn +1.20 e and 9.6 Å³", "elastic_dipole_eV": {"HSE06": [17.3, 12.8, 13.4, 0.0, 0.0, -2.8], "DD-r²SCAN": [17.7, 13.0, 14.1, 0.0, 0.0, -3.0], "r²SCAN": [16.7, 12.3, 12.3, 0.0, 0.0, -2.6]}, "relaxation_volume_Å3": {"HSE06": 9.1, "DD-r²SCAN": 8.9, "r²SCAN": 8.7}, "relaxation_volume_with_the_Fermi_level_at_the_conduction_band_Å3": {"HSE06": 6.9, "DD-r²SCAN": 6.7, "r²SCAN": 6.4}, "slopes_of_the_formation_energy": {"meV_per_%_of_biaxial_strain": {"(0 0 1)": {"HSE06": -246, "DD-r²SCAN": -251, "r²SCAN": -241}}, "meV_per_%_of_strain_under_uniaxial_stress": {"[1 0 0]": {"HSE06": -103, "DD-r²SCAN": -106, "r²SCAN": -101}, "[1 1 0]": {"HSE06": -20, "DD-r²SCAN": -19, "r²SCAN": -22}, "[0 1 0]": {"HSE06": -90, "DD-r²SCAN": -92, "r²SCAN": -86}}}}, {"charge": -2, "net_spin_μB": 0, "structure_in_HSE06": {"point_group_within_0.1_Å": "m", "in_words": "One Zn has 4 N at 1.93 to 1.94 Å, and lies on a site of Si, which in the perfect crystal has 4 neighbours at a mean 1.73 Å.", "nearest_atoms_Å": ["Zn 0.00 0.00 0.00", "N 0.89 -0.49 1.64", "N 0.89 -0.49 -1.64", "N -0.24 1.92 0.00", "N -1.80 -0.70 0.00"]}, "Bader_charges_and_volumes_in_HSE06": "Zn +1.20 e and 9.5 Å³", "elastic_dipole_eV": {"HSE06": [15.8, 12.0, 17.6, 0.0, 0.0, -2.0], "DD-r²SCAN": [16.3, 12.2, 18.1, 0.0, 0.0, -2.0], "r²SCAN": [15.6, 11.8, 17.0, 0.0, 0.0, -1.9]}, "relaxation_volume_Å3": {"HSE06": 9.4, "DD-r²SCAN": 9.2, "r²SCAN": 9.3}, "relaxation_volume_with_the_Fermi_level_at_the_conduction_band_Å3": {"HSE06": 5.0, "DD-r²SCAN": 4.7, "r²SCAN": 4.7}, "slopes_of_the_formation_energy": {"meV_per_%_of_biaxial_strain": {"(0 0 1)": {"HSE06": -207, "DD-r²SCAN": -212, "r²SCAN": -207}}, "meV_per_%_of_strain_under_uniaxial_stress": {"[1 0 0]": {"HSE06": -87, "DD-r²SCAN": -90, "r²SCAN": -87}, "[1 1 0]": {"HSE06": -22, "DD-r²SCAN": -22, "r²SCAN": -23}, "[0 1 0]": {"HSE06": -71, "DD-r²SCAN": -72, "r²SCAN": -69}}}}], "levels": [{"transition": "(0/-1)", "above_the_valence_band_eV": {"HSE06": 0.66, "DD-r²SCAN": 1.22, "r²SCAN": 0.35}, "growth_of_its_distance_from_the_valence_band_meV_per_GPa": {"HSE06": -1, "DD-r²SCAN": -2, "r²SCAN": 2}, "growth_of_its_distance_from_the_conduction_band_meV_per_GPa": {"HSE06": 15, "DD-r²SCAN": 16, "r²SCAN": 12}}, {"transition": "(-1/-2)", "above_the_valence_band_eV": {"HSE06": 1.49, "DD-r²SCAN": 2.09, "r²SCAN": 1.01}, "growth_of_its_distance_from_the_valence_band_meV_per_GPa": {"HSE06": 2, "DD-r²SCAN": 2, "r²SCAN": 3}, "growth_of_its_distance_from_the_conduction_band_meV_per_GPa": {"HSE06": 12, "DD-r²SCAN": 12, "r²SCAN": 11}}], "agreement_of_the_methods": "Each of the defect's volumes and slopes has 3 methods. Of the 19 that aren't close to zero, they agree on every sign, and their range is a median 6% of the largest size. They agree on the order of the charges' volumes.", "series_in_HSE06": {"hydrostatic_pressure": {"volume_change_%": [-1.5, 0.0, 1.5], "pressure_GPa": [3.96, 0.0, -3.74], "band_gap_eV": [5.837, 5.784, 5.731], "charge_0": {"change_in_formation_energy_meV": [221, 0, -222], "mean_distance_from_Zn_to_its_4_nearest_N_Å": [1.913, 1.926, 1.938]}, "charge_-1": {"change_in_formation_energy_meV": [217, 0, -218], "mean_distance_from_Zn_to_its_4_nearest_N_Å": [1.916, 1.927, 1.94]}, "charge_-2": {"change_in_formation_energy_meV": [226, 0, -227], "mean_distance_from_Zn_to_its_4_nearest_N_Å": [1.918, 1.93, 1.942]}, "(0/-1)_above_the_valence_band_eV": [0.657, 0.661, 0.665], "(-1/-2)_above_the_valence_band_eV": [1.495, 1.486, 1.477]}, "biaxial_strain_on_(0 0 1)": {"strain_%": [-2.0, -1.0, 0.0, 1.0, 2.0], "stress_GPa": [-12.24, -6.02, 0.0, 5.8, 11.34], "volume_change_per_unit_strain": 1.59, "band_gap_eV": [5.433, 5.61, 5.784, 5.918, 5.763], "rise_of_the_valence_top_beyond_its_mean_slope_meV": [2, 1, 0, 1, 4], "charge_0": {"change_in_formation_energy_meV": [459, 238, 0, -254, -522], "mean_distance_from_Zn_to_its_4_nearest_N_Å": [1.902, 1.914, 1.926, 1.939, 1.952]}, "charge_-1": {"change_in_formation_energy_meV": [455, 236, 0, -253, -524], "mean_distance_from_Zn_to_its_4_nearest_N_Å": [1.905, 1.916, 1.927, 1.939, 1.952]}, "charge_-2": {"change_in_formation_energy_meV": [388, 201, 0, -213, -441], "mean_distance_from_Zn_to_its_4_nearest_N_Å": [1.908, 1.919, 1.93, 1.942, 1.955]}, "(0/-1)_above_the_valence_band_eV": [0.657, 0.659, 0.661, 0.662, 0.659], "(-1/-2)_above_the_valence_band_eV": [1.42, 1.451, 1.486, 1.526, 1.57]}, "uniaxial_stress_along_[1 0 0]_unless_another_is_named": {"strain_%": [-1.0, 0.0, 1.0], "stress_GPa": [-3.38, 0.0, 3.43], "volume_change_per_unit_strain": 0.46, "band_gap_eV": [5.732, 5.784, 5.831], "charge_0": {"direction": ["[1 1 0]", null, "[1 0 0]"], "change_in_formation_energy_meV": [6, 0, -138], "mean_distance_from_Zn_to_its_4_nearest_N_Å": [1.925, 1.926, 1.932]}, "charge_-1": {"direction": ["[1 1 0]", null, "[1 0 0]"], "change_in_formation_energy_meV": [12, 0, -107], "mean_distance_from_Zn_to_its_4_nearest_N_Å": [1.927, 1.927, 1.932]}, "charge_-2": {"direction": ["[1 1 0]", null, "[1 0 0]"], "change_in_formation_energy_meV": [13, 0, -92], "mean_distance_from_Zn_to_its_4_nearest_N_Å": [1.928, 1.93, 1.935]}, "(0/-1)_above_the_valence_band_eV": [0.667, 0.661, 0.692], "(-1/-2)_above_the_valence_band_eV": [1.488, 1.486, 1.501]}}, "run_times": ["HSE06 relaxation and search for lower states of the perfect supercell, in the DFT code (168 atoms): 25 s on one H200.", "HSE06 relaxation and search for lower states, in the DFT code, 3 runs (168 atoms): 22 to 27 s each on one H200.", "HSE06 relaxations and searches for lower states under strain of the perfect supercell, in the DFT code, 3 runs (168 atoms): 36 to 72 s each on one H200.", "HSE06 relaxations and searches for lower states under strain of the perfect supercell, in the DFT code (168 atoms): 38 s on one H100.", "HSE06 relaxations and searches for lower states under strain, in the DFT code, 3 runs (168 atoms): 130 to 157 s each on one H200.", "DD-r²SCAN relaxation and search for lower states of the perfect supercell, in the DFT code (168 atoms): 33 s on one H100.", "DD-r²SCAN relaxation and search for lower states, in the DFT code, 3 runs (168 atoms): 29 to 44 s each on one H200.", "r²SCAN relaxation and search for lower states of the perfect supercell, in the DFT code (168 atoms): 95 s on 8 vCPUs (AMD EPYC).", "r²SCAN relaxation and search for lower states, in the DFT code, 3 runs (168 atoms): 119 to 265 s each on 8 vCPUs (AMD EPYC, Intel Xeon)."]}